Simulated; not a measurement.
{"formula": "Ca5Ge2Te2", "space_group": "Cmce", "property": "orbital make-up of the electronic states", "method": {"name": "r²SCAN+rVV10, with Löwdin's projections of the states", "program": "our DFT code", "known_error": "In our tests on 61 crystals, our DFT code and VASP agreed within 0.05 eV on a centre and 1 point on a share nine times in ten, but another choice of orbitals often changes a share by 10 to 60% of itself, and typically moves a centre by 0.1 eV, or by 0.3 for an early metal's d and 0.7 for a metal's p."}, "notes": ["Our DFT code projects the states on free atoms' orbitals, made orthogonal by Löwdin's method, and our own script averages over energy, so counts and shares are approximate.", "A shell's centre is the mean energy of the middle 80% of its filled states, over all its element's atoms, and its marks are the means around their 10% and 90% points. Its count includes its share of the bonds, so a formally empty shell has one too.", "Energies are from the valence-band top, and states are counted down to −17 eV. A shell may have gaps between its marks, so its centre is a mean and needn't be a level. Weight in a distant band can pull a mark far out, and the centre too.", "The shares of the highest filled and the lowest empty state are means over any states that are degenerate with them. Those within 0.3 eV can differ, since a flatter band nearby can outweigh that state.", "The rest of the states lies in shells that aren't named, such as most elements' outer s, or in no orbital, as between the atoms. Most metals' empty p shells aren't projected on, so their neighbours' counts and shares take in part of that weight.", "The empty d shell of Ca is projected on for the shares, and not for the counts.", "The d shell of Ca is wide enough to take in part of the neighbours' states, so its weight in the filled states can be too high.", "These states are calculated without spin–orbit coupling, which would split Te 5p.", "The remaining notes are on the crystal's structure and ground state.", "The gap in r²SCAN+rVV10 is typically 20 to 30% too narrow, by our tests."], "structure": {"cell": {"a": 15.797, "b": 7.944, "c": 7.959}, "sites": [["Ca", "4a", 0, 0, 0], ["Ca", "16g", 0.1287, 0.1691, 0.3319], ["Ge", "8f", 0, 0.1194, 0.6189], ["Te", "8d", 0.2056, 0, 0]], "relaxed_in": "r²SCAN+rVV10", "starting_structure": "a guess, made by putting other elements into another crystal's structure, and relaxing or resizing it with learned potentials"}, "values": {"filled_shells": {"Ge 4s": {"electrons_per_atom": 1.6, "centre_eV": -7.46, "lower_mark_eV": -8.7, "upper_mark_eV": -5.5}, "Ge 4p": {"electrons_per_atom": 4.1, "centre_eV": -1.12, "lower_mark_eV": -3.2, "upper_mark_eV": -0.1}, "Te 5s": {"electrons_per_atom": 1.8, "centre_eV": -11.25, "lower_mark_eV": -11.5, "upper_mark_eV": -10.6}, "Te 5p": {"electrons_per_atom": 5.3, "centre_eV": -2.87, "lower_mark_eV": -3.9, "upper_mark_eV": -1.6}}, "shares_within_0.3_eV_of_the_valence_band_top_percent": {"Ge 4p": 55, "Ca 3d": 35, "Te 5p": 4, "the rest": 5}, "shares_within_0.3_eV_of_the_conduction_band_bottom_percent": {"Ca 3d": 64, "Ge 4p": 20, "Ge 4s": 3, "Te 5p": 1, "the rest": 12}, "shares_of_the_highest_filled_state_percent": {"Ge 4p": 52, "Ca 3d": 45, "Te 5p": 1, "the rest": 1}, "shares_of_the_lowest_empty_state_percent": {"Ca 3d": 55, "Ge 4p": 26, "Ge 4s": 5, "Te 5s": 2, "the rest": 13}}, "ground_state": {"method": "r²SCAN+rVV10", "program": "our DFT code", "energy_above_hull_meV_per_atom": 0, "magnetic_order": "none"}, "run_times": {"this_property": ["Our DFT code, r²SCAN+rVV10 single point with density of states, 2 runs (18 atoms, 4×4×4 k-mesh, 448-point k-mesh for the density of states): 84 s to 1.8 min each on 16 vCPUs (Intel Xeon).", "Of these, the runs added for the analysis of the shells (methods run: r²SCAN+rVV10) used 29 vCPU-minutes.", "Of these, the runs added for the analysis of the band edges (methods run: r²SCAN+rVV10) used 22 vCPU-minutes.", "A calculation may also rest on runs that weren't added for it."]}}